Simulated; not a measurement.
{"property": "local vibrational modes of a defect", "host": "rhombohedral LaAlO₃", "formula": "LaAlO3", "defect": "Si on a site of Al paired with an interstitial H", "symbol": "Si_Al–H_i", "charge": "0", "space_group_of_the_host": "R-3c", "series": ["Local modes of an interstitial H paired with another defect, in rhombohedral LaAlO₃", "Local modes of Si_Al–H_i in rhombohedral LaAlO₃, by charge", "Local modes of Si_Al–H_i(0) across hosts"], "method": "Every value is calculated by DFT, and not measured, in the plane-wave PAW program VASP 6.6.1, and is in the meta-GGA r²SCAN unless it's under another method's name. The cell has 160 sites, on the lattice of r²SCAN in our DFT code, with one mean-value k-point, a cutoff of 500 eV and the PAW files Al, H_GW, La_GW, O_GW_new and Si. Each run began with a rough one in PBEsol. The form and spin that it starts from were the lowest at this charge in HSE06, in a search of many sites, shapes and spins in our DFT code, on an earlier build, in which this charge is stable for some Fermi levels. That leaves out states whose carrier spreads into the host's bands. Such a search misses a lower form in about 4% of cases. r²SCAN relaxed that start, and moved each light atom (H#2 and Si#1) by ±0.02 Å along three axes. The other force constants began as the perfect supercell's in r²SCAN, with guessed springs for new bonds. Those that a local mode needs were then calculated, by further moves along it, until at least 95% of it lay along calculated moves. That analysis is by our own code. To compare methods, the GGAs PBEsol and RPBE were each set to relax the defect in that cell, and to move it there along the highest of those modes, up to three (only the highest of a degenerate set), allowing for a small change in their shape. All keep that one lattice. Each method's own would change its values. There is no dispersion term, spin–orbit coupling, temperature or zero-point expansion of the lattice.", "lab_check": "For modes of H, r²SCAN passed a check against 43 measured lines, mostly stretches, in Si, Ge, III–V and II–VI compounds and oxides. Taking the anharmonic fundamental where one is given, it was 3.3% off on average and 12% at worst, and its changes between defects in one host were 15% off, with the right sign in all 61 that were over 3%. Ten of those stretches have only a harmonic value, which was 5% too high on average. With the same anharmonic shifts, HSE06 was about 4% off (mostly too high), PBEsol 6% (mostly too low) and RPBE 3%. For modes of heavier atoms, r²SCAN passed a check against 45 measured lines in semiconductors, with none in an oxide. It found no mode for one. Its harmonic values of the rest were 2.0% off on average and 9% at worst, and its changes between defects in one host were 8% off, with the right sign in 269 of the 270 that were over 3%. HSE06 was about 2% off, and PBEsol and RPBE 3 to 4% too low. Over both H and heavier atoms, 45 isotope shifts were 4.6% off. Most of the measured lines were read in abstracts, reviews and tables, and no mode in a gap of the host's bands was among them.", "known_error": "Most defects' modes in such crystals differ by under 3% between this cell and a smaller one. But among those for which the smaller was given up, as here, they differed by up to 15%, and no cell larger than this one was tried. Harder PAW files at 950 eV changed 115 defects' modes by 0.5% on average and 7% at most. Moving every atom changed three defects' by at most 0.2%. A mode near a band's edge can count as local in one cell and not in another, and one can be missed if it's weakly localised, above all in a gap, or if it lies mostly on a displaced neighbour. Under 1,000 cm⁻¹ HSE06's values, which come from its forces, are now and then rough. ", "definitions": "A local mode here lies outside the perfect crystal's phonon bands (over 1% above their top, or in a gap and 2.5% clear of them), and has at least 30% of its kinetic energy on the light atoms and their neighbours. The defect's other atoms may have modes of their own, which are given apart, and only where they were calculated and lie over 2% above the bands. The point group is that of the atoms within about 3 Å of the defect, to 0.05 Å. Modes that it makes degenerate are given as one, at their mean, since the cell's shape and its k-points can split them, and can lower the point group too. Wavenumbers are harmonic unless they're called anharmonic, and are for each element's commonest isotope. Whether a mode shows in infrared absorption or Raman scattering isn't calculated. A light atom's force constants and own wavenumbers are with every other atom held, along its three principal axes, and aren't lines of a spectrum. Its quartiles are those of the wavenumbers among which its kinetic energy along that axis is shared once all atoms move. Inside the host's bands these are rough, since they rest mostly on the perfect crystal's force constants, and are no sharp lines. A small v is a vacancy.", "notes": ["A smaller cell, of 80 sites, was tried first and given up. A light atom's bond came out 46.1% off the search's.", "In a cell of 80 sites with one k-point its structure, its electrons or its highest mode changed, so the methods aren't compared there, and HSE06 wasn't run.", "Its values may then still depend on the cell's size and the k-points."], "structure_in_r²SCAN": {"shape": "One Si lies on a 6-fold site of Al, with 6 O at 1.72 to 1.84 Å. One H lies between the sites, with 1 Al at 1.84 Å, 2 O at 1.99 Å and 2 La at 2.09 Å. Those two atoms are 2.93 Å apart.", "point_group": "C1", "atoms_Å": {"Si#1": "0.000 0.000 0.000", "H#2": "-0.995 2.673 0.652", "O#3": "0.175 1.177 1.249", "O#4": "0.016 -1.352 -1.175", "O#5": "-1.252 -0.878 0.999", "O#6": "1.367 -0.862 0.859", "O#7": "1.192 0.914 -1.051", "O#8": "-1.366 0.782 -0.945", "Al#9": "-0.115 3.278 2.148", "O#10": "-1.405 4.508 1.293", "La#11": "-0.047 3.206 -1.129", "La#12": "-2.750 1.632 1.089"}, "largest_force_left_eV/Å": 0.007}, "electrons_in_r²SCAN": {"net_spin_μB": 0, "least_gap_within_one_spin_at_the_k_point_eV": 3.06, "energies_of_other_net_spins_above_it_unrelaxed_eV": {"2 μB": 3.45}}, "top_of_the_host's_phonon_bands_in_r²SCAN": "767 cm⁻¹, from the force constants of a perfect cell of 160 sites. Those lack the long-range field of the longest longitudinal optical waves, which may lie higher, or in a gap. Without that field a gap among the optical bands can also close, and a mode in it then isn't listed.", "local_modes": [{"r²SCAN_wavenumber_cm⁻¹": 1569, "degeneracy": 1, "lies": "105% above the host's phonon bands", "shares_of_its_kinetic_energy": {"H#2": 0.99}, "moves_for_a_longest_of_1": {"H#2": "0.64 0.52 -0.56"}, "changes_of_bonds_with_those_moves": {"H#2–O#10": -0.17, "H#2–O#3": 0.19, "H#2–La#11": -0.91, "H#2–La#12": 0.92}, "direction_of_H#2's_move": "56° from the c axis", "isotopes_in_r²SCAN": [{"change": "D in place of H at H#2", "wavenumber_cm⁻¹": 1118, "shift_cm⁻¹": -451.3, "ratio_of_H's_to_D's": 1.404}], "by_method_cm⁻¹": {"r²SCAN": 1569, "PBEsol": 1554, "RPBE": 1571}, "methods'_range_as_%_of_their_mean": 1.1}, {"r²SCAN_wavenumber_cm⁻¹": 1370, "degeneracy": 1, "lies": "79% above the host's phonon bands", "shares_of_its_kinetic_energy": {"H#2": 0.95, "O#10": 0.03}, "moves_for_a_longest_of_1": {"H#2": "0.38 -0.85 -0.37"}, "changes_of_bonds_with_those_moves": {"H#2–Al#9": 0.4, "H#2–O#10": 1.03, "H#2–O#3": -0.78, "H#2–La#11": -0.27}, "direction_of_H#2's_move": "68° from the c axis", "isotopes_in_r²SCAN": [{"change": "D in place of H at H#2", "wavenumber_cm⁻¹": 994, "shift_cm⁻¹": -376.3, "ratio_of_H's_to_D's": 1.379}, {"change": "¹⁸O in place of ¹⁶O at O#10", "wavenumber_cm⁻¹": 1367, "shift_cm⁻¹": -2.5}], "by_method_cm⁻¹": {"r²SCAN": 1370, "PBEsol": 1279, "RPBE": 1317}, "methods'_range_as_%_of_their_mean": 6.9}, {"r²SCAN_wavenumber_cm⁻¹": 1223, "degeneracy": 1, "lies": "60% above the host's phonon bands", "shares_of_its_kinetic_energy": {"H#2": 0.92, "O#3": 0.04}, "moves_for_a_longest_of_1": {"H#2": "-0.67 0.03 -0.74", "O#3": "0.02 -0.05 0.00"}, "changes_of_bonds_with_those_moves": {"H#2–Al#9": 0.92, "H#2–O#3": 0.69, "H#2–La#11": -0.34, "H#2–La#12": -0.4}, "direction_of_H#2's_move": "42° from the c axis", "isotopes_in_r²SCAN": [{"change": "D in place of H at H#2", "wavenumber_cm⁻¹": 908, "shift_cm⁻¹": -315.3, "ratio_of_H's_to_D's": 1.347}, {"change": "¹⁸O in place of ¹⁶O at O#3", "wavenumber_cm⁻¹": 1220, "shift_cm⁻¹": -3.0}], "by_method_cm⁻¹": {"r²SCAN": 1223, "PBEsol": 1207, "RPBE": 1222}, "methods'_range_as_%_of_their_mean": 1.3}], "light_atoms_in_r²SCAN": [{"atom": "H#2", "neighbours_Å": {"Al#9": 1.838, "O#10": 1.987, "O#3": 1.99, "La#11": 2.086, "La#12": 2.087}, "principal_axes": [{"axis": "-0.65 -0.52 0.56", "force_constant_eV/Å²": 9.02, "own_wavenumber_cm⁻¹": 1560, "quartiles_cm⁻¹": [1570, 1570, 1570]}, {"axis": "-0.38 0.86 0.35", "force_constant_eV/Å²": 6.66, "own_wavenumber_cm⁻¹": 1340, "quartiles_cm⁻¹": [1370, 1370, 1370]}, {"axis": "-0.66 0.02 -0.75", "force_constant_eV/Å²": 5.18, "own_wavenumber_cm⁻¹": 1182, "quartiles_cm⁻¹": [1220, 1220, 1220]}], "harmonic_zero_point_energy_saved_by_D_meV": 73}, {"atom": "Si#1", "neighbours_Å": {"O#3": 1.725, "O#4": 1.791, "O#5": 1.827, "O#6": 1.83, "O#7": 1.834, "O#8": 1.836}, "principal_axes": [{"axis": "0.07 0.72 0.69", "force_constant_eV/Å²": 33.1, "own_wavenumber_cm⁻¹": 567, "quartiles_cm⁻¹": [430, 580, 670]}, {"axis": "0.86 0.30 -0.40", "force_constant_eV/Å²": 22.0, "own_wavenumber_cm⁻¹": 463, "quartiles_cm⁻¹": [350, 450, 540]}, {"axis": "-0.50 0.62 -0.60", "force_constant_eV/Å²": 21.4, "own_wavenumber_cm⁻¹": 456, "quartiles_cm⁻¹": [340, 450, 540]}]}], "bonds_by_method_Å": {"H#2–Al#9": {"r²SCAN": 1.838, "PBEsol": 1.842, "RPBE": 1.843}, "mean from Si#1 to O#3 and O#4": {"r²SCAN": 1.758, "PBEsol": 1.77, "RPBE": 1.772}}, "host_crystal": {"primitive_cell_Å": ["-2.6844 1.5498 4.3704", "-2.6844 -1.5498 -4.3704", "0.0000 -3.0997 4.3704"], "supercell_matrices": {"160 sites": [[-1, 1, -1], [-1, 1, 3], [3, 1, -1]]}}, "run_times": ["r²SCAN relaxation, force constants and local modes, in VASP, in the small cell (81 atoms): 4,538 s on 16 vCPUs (AMD EPYC).", "r²SCAN relaxation, force constants and local modes, in VASP, in the main cell (161 atoms): 6,906 s on 32 vCPUs (Intel Xeon).", "r²SCAN relaxation and displacements, in VASP, in the small cell (81 atoms): 4,632 s on 16 vCPUs (AMD EPYC).", "PBEsol relaxation and displacements, in VASP, in the main cell, begun again by direct minimisation as density mixing had failed (161 atoms): 10,672 s on 16 vCPUs (AMD EPYC).", "RPBE relaxation and displacements, in VASP, in the main cell (161 atoms): 6,978 s on 16 vCPUs (Intel Xeon).", "r²SCAN single point at another spin, in VASP, in the main cell (161 atoms): 1,414 s on 32 vCPUs (Intel Xeon)."]}